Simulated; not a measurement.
{"series": "Diffusion of Ti along the Σ11 (113)[1-10] symmetric tilt boundary of metals", "what_changes": "the host", "about": "These values are gathered from the members' own records, and the series may have further members that aren't given here. A pair of members is compared in the methods that have both. The methods disagree on it if two put it in opposite orders, each by more than any stated margin, and it's otherwise too close to tell if one is within that margin. Signs are counted likewise. A percentage is null where the mean size is within the margin. Agreement between methods doesn't show that they're right.", "quantities": [{"quantity": "activation energy in the easiest direction, in eV", "methods_and_checks": [{"for": ["Al (fcc)", "Cu (fcc)", "Mo (bcc)", "Rh (fcc)", "W (bcc)", "Ir (fcc)"], "about": "r²SCAN forms and saddles in the DFT code, from a learned potential's search, with the other methods as single points on those structures, scaled to their own lattices. They're at 0 K, with one defect in a small periodic cell. Each activation energy counts from the lowest state in its own cell, so a boundary that binds the mover can have a higher one than the crystal and still carry more. H, B, C, N and O were made to travel only as interstitials. This sort missed its lab check, of activation energies in metals. Differences between guests in one metal were off by 0.41 eV, or 148% of their measured size. Differences between metals' self-diffusion were off by 0.50 eV, or 54% of their measured size. Most guests' measurements are of the triple product, which includes segregation, and were compared with the route's top over the guest in the perfect crystal. The median of three of our higher-energy boundaries stood for a polycrystal. Each was taken in its easiest direction, though a real polycrystal needs the harder ones too."}, {"for": ["Co (fcc)"], "about": "Each activation energy counts from the lowest state in its own cell, so a boundary that binds the mover can have a higher one than the crystal and still carry more. H, B, C, N and O were made to travel only as interstitials. This sort missed its lab check, of activation energies in metals. Differences between guests in one metal were off by 0.41 eV, or 148% of their measured size. Differences between metals' self-diffusion were off by 0.50 eV, or 54% of their measured size. Most guests' measurements are of the triple product, which includes segregation, and were compared with the route's top over the guest in the perfect crystal. The median of three of our higher-energy boundaries stood for a polycrystal. Each was taken in its easiest direction, though a real polycrystal needs the harder ones too."}], "members": [{"member": "Al (fcc)", "r²SCAN": 1.73, "PBEsol": 1.74, "RPBE": 1.57}, {"member": "Co (fcc)"}, {"member": "Cu (fcc)", "r²SCAN": 1.39, "PBEsol": 1.46, "RPBE": 1.19}, {"member": "Mo (bcc)", "r²SCAN": 2.68, "PBEsol": 2.62, "RPBE": 2.61}, {"member": "Rh (fcc)", "r²SCAN": 2.32, "PBEsol": 2.56, "RPBE": 2.14}, {"member": "W (bcc)", "r²SCAN": 3.35, "PBEsol": 3.18, "RPBE": 3.22}, {"member": "Ir (fcc)", "r²SCAN": 2.67, "PBEsol": 2.93, "RPBE": 2.5}]}, {"quantity": "segregation energy of the lowest state, in eV (negative where it's bound)", "methods_and_checks": [{"for": ["Al (fcc)"], "about": "r²SCAN forms and saddles in the DFT code, from a learned potential's search, with the other methods as single points on those structures, scaled to their own lattices. They're at 0 K, with one defect in a small periodic cell. Each activation energy counts from the lowest state in its own cell, so a boundary that binds the mover can have a higher one than the crystal and still carry more. H, B, C, N and O were made to travel only as interstitials. This sort missed its lab check, of activation energies in metals. Differences between guests in one metal were off by 0.41 eV, or 148% of their measured size. Differences between metals' self-diffusion were off by 0.50 eV, or 54% of their measured size. Most guests' measurements are of the triple product, which includes segregation, and were compared with the route's top over the guest in the perfect crystal. The median of three of our higher-energy boundaries stood for a polycrystal. Each was taken in its easiest direction, though a real polycrystal needs the harder ones too. The perfect crystal's energy, from which a segregation energy counts, is corrected to a cell of 256 sites, by r²SCAN's change there, in every method. Ti in Al still feels its images in these cells. "}, {"for": ["Co (fcc)"], "about": "Each activation energy counts from the lowest state in its own cell, so a boundary that binds the mover can have a higher one than the crystal and still carry more. H, B, C, N and O were made to travel only as interstitials. This sort missed its lab check, of activation energies in metals. Differences between guests in one metal were off by 0.41 eV, or 148% of their measured size. Differences between metals' self-diffusion were off by 0.50 eV, or 54% of their measured size. Most guests' measurements are of the triple product, which includes segregation, and were compared with the route's top over the guest in the perfect crystal. The median of three of our higher-energy boundaries stood for a polycrystal. Each was taken in its easiest direction, though a real polycrystal needs the harder ones too."}, {"for": ["Cu (fcc)", "Mo (bcc)", "Rh (fcc)", "W (bcc)", "Ir (fcc)"], "about": "r²SCAN forms and saddles in the DFT code, from a learned potential's search, with the other methods as single points on those structures, scaled to their own lattices. They're at 0 K, with one defect in a small periodic cell. Each activation energy counts from the lowest state in its own cell, so a boundary that binds the mover can have a higher one than the crystal and still carry more. H, B, C, N and O were made to travel only as interstitials. This sort missed its lab check, of activation energies in metals. Differences between guests in one metal were off by 0.41 eV, or 148% of their measured size. Differences between metals' self-diffusion were off by 0.50 eV, or 54% of their measured size. Most guests' measurements are of the triple product, which includes segregation, and were compared with the route's top over the guest in the perfect crystal. The median of three of our higher-energy boundaries stood for a polycrystal. Each was taken in its easiest direction, though a real polycrystal needs the harder ones too."}], "members": [{"member": "Al (fcc)", "r²SCAN": -0.09, "PBEsol": -0.05, "RPBE": -0.05}, {"member": "Co (fcc)"}, {"member": "Cu (fcc)", "r²SCAN": -0.17, "PBEsol": -0.18, "RPBE": -0.13}, {"member": "Mo (bcc)", "r²SCAN": -0.27, "PBEsol": -0.2, "RPBE": -0.27}, {"member": "Rh (fcc)", "r²SCAN": -0.05, "PBEsol": -0.06, "RPBE": -0.04}, {"member": "W (bcc)", "r²SCAN": -0.57, "PBEsol": -0.41, "RPBE": -0.51}, {"member": "Ir (fcc)", "r²SCAN": 0.01, "PBEsol": 0.0, "RPBE": 0.0}]}, {"quantity": "activation energy in the easiest direction less the perfect crystal's, in eV", "methods_and_checks": [{"for": ["Al (fcc)", "Cu (fcc)", "Mo (bcc)", "Rh (fcc)", "W (bcc)", "Ir (fcc)"], "about": "r²SCAN forms and saddles in the DFT code, from a learned potential's search, with the other methods as single points on those structures, scaled to their own lattices. They're at 0 K, with one defect in a small periodic cell. Each activation energy counts from the lowest state in its own cell, so a boundary that binds the mover can have a higher one than the crystal and still carry more. H, B, C, N and O were made to travel only as interstitials. This sort missed its lab check, of activation energies in metals. Differences between guests in one metal were off by 0.41 eV, or 148% of their measured size. Differences between metals' self-diffusion were off by 0.50 eV, or 54% of their measured size. Most guests' measurements are of the triple product, which includes segregation, and were compared with the route's top over the guest in the perfect crystal. The median of three of our higher-energy boundaries stood for a polycrystal. Each was taken in its easiest direction, though a real polycrystal needs the harder ones too."}, {"for": ["Co (fcc)"], "about": "Each activation energy counts from the lowest state in its own cell, so a boundary that binds the mover can have a higher one than the crystal and still carry more. H, B, C, N and O were made to travel only as interstitials. This sort missed its lab check, of activation energies in metals. Differences between guests in one metal were off by 0.41 eV, or 148% of their measured size. Differences between metals' self-diffusion were off by 0.50 eV, or 54% of their measured size. Most guests' measurements are of the triple product, which includes segregation, and were compared with the route's top over the guest in the perfect crystal. The median of three of our higher-energy boundaries stood for a polycrystal. Each was taken in its easiest direction, though a real polycrystal needs the harder ones too."}], "members": [{"member": "Al (fcc)", "r²SCAN": -0.59, "PBEsol": -0.52, "RPBE": -0.49}, {"member": "Co (fcc)"}, {"member": "Cu (fcc)", "r²SCAN": -0.48, "PBEsol": -0.51, "RPBE": -0.43}, {"member": "Mo (bcc)", "r²SCAN": -1.88, "PBEsol": -1.76, "RPBE": -1.48}, {"member": "Rh (fcc)", "r²SCAN": -1.41, "PBEsol": -1.51, "RPBE": -1.32}, {"member": "W (bcc)", "r²SCAN": -2.22, "PBEsol": -2.11, "RPBE": -1.76}, {"member": "Ir (fcc)", "r²SCAN": -1.76, "PBEsol": -1.87, "RPBE": -1.65}]}, {"quantity": "activation energy of that mover's dilute flux in the easiest direction less the perfect crystal's, in eV (with the segregation energy counted)", "methods_and_checks": [{"for": ["Al (fcc)"], "about": "r²SCAN forms and saddles in the DFT code, from a learned potential's search, with the other methods as single points on those structures, scaled to their own lattices. They're at 0 K, with one defect in a small periodic cell. Each activation energy counts from the lowest state in its own cell, so a boundary that binds the mover can have a higher one than the crystal and still carry more. H, B, C, N and O were made to travel only as interstitials. This sort missed its lab check, of activation energies in metals. Differences between guests in one metal were off by 0.41 eV, or 148% of their measured size. Differences between metals' self-diffusion were off by 0.50 eV, or 54% of their measured size. Most guests' measurements are of the triple product, which includes segregation, and were compared with the route's top over the guest in the perfect crystal. The median of three of our higher-energy boundaries stood for a polycrystal. Each was taken in its easiest direction, though a real polycrystal needs the harder ones too. The perfect crystal's energy, from which a segregation energy counts, is corrected to a cell of 256 sites, by r²SCAN's change there, in every method. Ti in Al still feels its images in these cells. "}, {"for": ["Co (fcc)"], "about": "Each activation energy counts from the lowest state in its own cell, so a boundary that binds the mover can have a higher one than the crystal and still carry more. H, B, C, N and O were made to travel only as interstitials. This sort missed its lab check, of activation energies in metals. Differences between guests in one metal were off by 0.41 eV, or 148% of their measured size. Differences between metals' self-diffusion were off by 0.50 eV, or 54% of their measured size. Most guests' measurements are of the triple product, which includes segregation, and were compared with the route's top over the guest in the perfect crystal. The median of three of our higher-energy boundaries stood for a polycrystal. Each was taken in its easiest direction, though a real polycrystal needs the harder ones too."}, {"for": ["Cu (fcc)", "Mo (bcc)", "Rh (fcc)", "W (bcc)", "Ir (fcc)"], "about": "r²SCAN forms and saddles in the DFT code, from a learned potential's search, with the other methods as single points on those structures, scaled to their own lattices. They're at 0 K, with one defect in a small periodic cell. Each activation energy counts from the lowest state in its own cell, so a boundary that binds the mover can have a higher one than the crystal and still carry more. H, B, C, N and O were made to travel only as interstitials. This sort missed its lab check, of activation energies in metals. Differences between guests in one metal were off by 0.41 eV, or 148% of their measured size. Differences between metals' self-diffusion were off by 0.50 eV, or 54% of their measured size. Most guests' measurements are of the triple product, which includes segregation, and were compared with the route's top over the guest in the perfect crystal. The median of three of our higher-energy boundaries stood for a polycrystal. Each was taken in its easiest direction, though a real polycrystal needs the harder ones too."}], "members": [{"member": "Al (fcc)", "r²SCAN": -0.68, "PBEsol": -0.58, "RPBE": -0.54}, {"member": "Co (fcc)"}, {"member": "Cu (fcc)", "r²SCAN": -0.65, "PBEsol": -0.69, "RPBE": -0.56}, {"member": "Mo (bcc)", "r²SCAN": -2.16, "PBEsol": -1.97, "RPBE": -1.75}, {"member": "Rh (fcc)", "r²SCAN": -1.45, "PBEsol": -1.57, "RPBE": -1.36}, {"member": "W (bcc)", "r²SCAN": -2.79, "PBEsol": -2.52, "RPBE": -2.27}, {"member": "Ir (fcc)", "r²SCAN": -1.75, "PBEsol": -1.87, "RPBE": -1.65}]}]}